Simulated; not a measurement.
{"series": "Thermal ALD from WO2Cl2 and SiH4", "what_changes": "the film or its face", "about": "These values are gathered from the members' own records, and the series may have further members that aren't given here. A pair of members is compared in the methods that have both. The methods disagree on it if two put it in opposite orders, each by more than any stated margin, and it's otherwise too close to tell if one is within that margin. Signs are counted likewise. A percentage is null where the mean size is within the margin. Agreement between methods doesn't show that they're right.", "quantities": [{"quantity": "the width of the film's window of self-limited growth up to 400 °C, in K (25 for each temperature in it)", "methods_and_checks": ["Our own mean-field simulations of thermal ALD on one face of the film, every 25 °C from 50 to 650 °C, with rate constants from plane-wave DFT: rev-vdW-DF2's structures and vibrations, and each functional's single points. Doses are 10 Pa of the precursor for 2 s and 100 Pa of each co-reactant for 10 s. optB88-vdW is close kin to rev-vdW-DF2, and RPBE has no dispersion, which can give a molecule a false barrier to landing. The model has only the film's own surface and buries free carbon only where a quantity says so, so it can miss the decomposition that ends a real window. It assumes that by-products never return, so that an uphill cycle can run, that a dose of Si or B limits itself, and that just one layer of a compound film can react in a cycle, and mixes freely. It also assumes that H and a co-reactant's own species don't crowd the precursor's, though in DFT's layers they do. Many windows rest on that, so a note gives rev-vdW-DF2's value with shared crowding where it differs. Each cycle has its own list of steps, whose choice can change a carbon-bearing precursor's growth hundreds of times, and decide whether there is any. A full layer can jam, since a step's products need their whole size in it, which can give a false lack of growth. Growth can be very sensitive to those sizes: making one residue 7% smaller cut one cycle's a hundredfold, and giving fragments that differ only in H their own sizes, in place of one, moved some onsets by over 200 K, in several functionals alike. Growth counts as the film's where it's near its composition, the precursor doesn't go on depositing with its residues, and no one foreign solid stays favoured, with over one atom a nm² of its foreign elements on the face, through all the doses (in unlimited growth, the precursor's) of the last cycle, or of most of the last ones where they swing. One usually is after some dose, so a real film may be impure. Growth doesn't count as self-limited where a longer dose of the precursor, or of a co-reactant with Al or Zn, was found to raise the deposit steeply, to several layers. All four functionals put every checked deposition from a halide, a carbonyl or RuO4 too far uphill, by about half of its enthalpy's mean size, so a lack of growth, or etching, may be false even where they agree. This model missed our pass mark against published processes (70% of each outcome right, and temperatures within 50 K, better than guessing their median and 75% in order). So did an earlier version, whose cases guided its changes. It ran at its own doses, on flat faces, and is fitted to no case, but wasn't built blind to any. Growth counted, self-limited or not, at any temperature that the paper tried, unless one foreign solid stayed favoured. The figures are rev-vdW-DF2's. Its new cases are too few for a pass. Of 6 processes that grew the metal, it grew it in 3, but all of those are just old cases with one more dose. In 6 that grew an oxide or a nitride, it grew no metal, but nothing else either. For 7 precursors, its temperatures of decomposition were a mean 219 K from the published ones (42% of the absolute temperature; +162 K with its sign), or 120 K (23%; +40 K) if their carbon can become graphite, against 85 K for guessing their median. Many of the published ones are only upper bounds, and one is disputed. On the old cases, which are no test of the changes, it grew the metal in 19 of the 24 that did (RPBE in 4, and rev-vdW-DF2 in 2 if every adsorbate crowds every other), and wrongly in 3 of the 11 that didn't. It was off by 78 K (16%; +58 K) in 18 lowest reported temperatures of growth, against 47 K for guessing, and by 267 K (50%; +255 K) in 8 of decomposition, or 126 K (24%; +37 K) with graphite, against 86 K. Temperatures outside 50 to 650 °C count as those ends, and without graphite 9 of the 15 precursors didn't decompose below 650 °C. Most of the processes that grew the metal burn the ligands of Ru, Rh or Ir, and none confirms the model's growth from a chloride, or of a silicide or an aluminide. The model also missed our pass mark on published processes for Co, Cu, Ni, Pt, W and four nitrides, with no silicide or aluminide among them. They were listed beforehand, but the model was then changed after runs on closely related cycles, and a few weren't calculated. In rev-vdW-DF2 it grew the metal in 13 of 15 that did (7 if every adsorbate crowds every other, and 4 in RPBE), though two of those were only a Cu precursor's own decomposition. The count stayed at 13 until more of nitrogen's steps were added, which made it 14, but that came after these results had been seen, so the gain is no test. It grew the metal in just 2 of 12 more that had been set aside as poorer tests. It grew a conducting nitride in 2 of 10 that did, and only from 450 °C. Of 28 that gave an oxide, another nitride or nothing, it wrongly grew the conductor in 11 (4 with that crowding), and nothing in 14. With O₂ or O₃ as the only co-reactant, all 12 processes of Co, Cu, Ni and W really gave oxides, but it gave the metal in 7. It was off by a mean 122 K (23% of the absolute temperature; +89 K with its sign) in 11 lowest reported temperatures of growth, most of all on the nitrides, against 79 K for guessing their median. In 11 temperatures of decomposition, many only bounds and none on Cu or Ni, it was off by 264 K (51%; +264 K), or 135 K (26%; +84 K) with graphite, against 66 K. Those figures count as 650 °C the 2 that didn't grow below that, and the 7 that didn't decompose (1 with graphite)."], "members": [{"member": "W(110)", "note": "SiO or WO2Cl leaves as fast as its vapour pressure in the model allows at 550 to 650 °C in rev-vdW-DF2; 550 to 650 °C in optB88-vdW; 425 to 525 °C in RPBE. That rate is an upper bound, and the pressure can be several powers of ten off, so any etching, onset or end of growth there is unsure. In rev-vdW-DF2 WO2Cl2's dose is over 10,000 times its vapour pressure at 50 °C, so it would probably just condense there. The model doesn't let it, so any growth there may be false. Near or below the simulated amounts of O*, DFT's layers rebuild the face or react, so their saturation is unsure, and a real face may go on reacting.", "rev-vdW-DF2": 0.0, "r²SCAN+rVV10": 0.0, "optB88-vdW": 0.0, "RPBE": 0.0}, {"member": "tetragonal WSi₂(112)", "note": "SiO leaves as fast as its vapour pressure in the model allows at 550 to 650 °C in rev-vdW-DF2; 550 to 650 °C in optB88-vdW; 425 to 475 °C in RPBE. That rate is an upper bound, and the pressure can be several powers of ten off, so any etching, onset or end of growth there is unsure. In rev-vdW-DF2 WO2Cl2's dose is over 10,000 times its vapour pressure at 50 °C, so it would probably just condense there. The model doesn't let it, so any growth there may be false. Near or below the simulated amounts of O* and Si*, DFT's layers rebuild the face or react, so their saturation is unsure, and a real face may go on reacting.", "rev-vdW-DF2": 0.0, "r²SCAN+rVV10": 0.0, "optB88-vdW": 0.0, "RPBE": 0.0}], "agreement": {"margin": 25.0, "all methods but RPBE": {"on_each_member's_sign": {"agree": 0, "disagree": 0, "too_close_to_tell": 2}, "on_each_pair's_order": {"agree": 0, "disagree": 0, "too_close_to_tell": 1}}, "all methods": {"on_each_member's_sign": {"agree": 0, "disagree": 0, "too_close_to_tell": 2}, "on_each_pair's_order": {"agree": 0, "disagree": 0, "too_close_to_tell": 1}}, "r²SCAN+rVV10 against rev-vdW-DF2": {"on_each_member's_sign": {"agree": 0, "disagree": 0, "too_close_to_tell": 2}, "on_each_pair's_order": {"agree": 0, "disagree": 0, "too_close_to_tell": 1}, "mean_difference": 0.0, "mean_absolute_difference_as_percent_of_the_mean_size": null, "mean_absolute_difference_in_changes_between_members_as_percent_of_their_mean_size": null}, "optB88-vdW against rev-vdW-DF2": {"on_each_member's_sign": {"agree": 0, "disagree": 0, "too_close_to_tell": 2}, "on_each_pair's_order": {"agree": 0, "disagree": 0, "too_close_to_tell": 1}, "mean_difference": 0.0, "mean_absolute_difference_as_percent_of_the_mean_size": null, "mean_absolute_difference_in_changes_between_members_as_percent_of_their_mean_size": null}, "RPBE against rev-vdW-DF2": {"on_each_member's_sign": {"agree": 0, "disagree": 0, "too_close_to_tell": 2}, "on_each_pair's_order": {"agree": 0, "disagree": 0, "too_close_to_tell": 1}, "mean_difference": 0.0, "mean_absolute_difference_as_percent_of_the_mean_size": null, "mean_absolute_difference_in_changes_between_members_as_percent_of_their_mean_size": null}}}]}